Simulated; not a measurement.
{"title": "Ordered monolayers of R–PO(OH)₂ (R = undecyl) on bare RuAl(110)", "method": "Plane-wave PAW DFT in VASP 6.6.1, at 0 K with no vibrations. rev-vdW-DF2 relaxed the structures, and r²SCAN+rVV10, optB88-vdW and BEEF-vdW are single points on those. The three vdW-DFs use VASP's recommended PAW datasets at 500 eV, and r²SCAN+rVV10 harder ones at 600 eV. The single points have real-space projectors, a dipole correction and on a metal a finer mesh of k-points than the relaxations. Smearing is Gaussian, of 0.15 eV on a metal and otherwise 0.03, and energies are extrapolated to none. At each density, rigid molecules with extended chains were packed from random starts, the learned potential PET-MAD-S with D3 relaxed and varied the best of those, and DFT relaxed the lowest few. The free molecule is the lowest of up to four conformers, with its chain extended. A second search on the potential began from the lowest arrangements of the heads and their protons that it had found with ethyl tails.", "known_errors": "This kind of calculation missed our marks against measured monolayers, each of which was compared at its measured density, or else at the one with the lowest energy per molecule. For 33 layers the change of work function was off by 0.5 to 0.6 eV (69 to 87%, by the functional), mostly too negative, which is about as poor as guessing one value. Only 8 of those were measured from a clean face, and there rev-vdW-DF2 was off by 0.4 eV (56%). The tilts of 22 were off by 23° (109%), mostly too large. The thicknesses of 13 were off by 18%, and the densities of 18 by 19%, both mostly too small. The energies are unchecked. A second, harder search of 55 random layers found a packing over 0.1 eV lower for 3 of them, by up to 0.3 eV (16%). It moved their changes of work function, which depend strongly on the packing, by about 0.14 eV (12%) on average, and by up to 1.6 eV. Finer k-points moved 16 layers' energies by at most 0.02 eV (0.3% on average). The layer is a perfect crystal with at most three molecules in its cell, on a flat face. So small a cell can space the heads unevenly, which overstates a layer's crowding. A real layer has disordered chains, domains and pinholes, and may rebuild the face, as thiolates do on Cu, Ag and Au by binding adatoms. The search started from the stated form of the head, with acidic protons free to move, so another form may be lower. No barrier to forming the layer, or to its falling apart, was calculated. The energies leave out the entropy that a gas loses on binding, and any solvent, so they don't by themselves say which density forms. ", "face": {"name": "bare RuAl(110)", "made": "The slab was cut from the bulk crystal, with 4 atomic layers. The lowest 2 are held at the bulk's places. It keeps the lattice constants of r²SCAN+rVV10, and was relaxed again in each layer's own cell.", "caveat": "In r²SCAN+rVV10 this slab is slightly lower with weak magnetic moments, which may be an artefact of the functional."}, "molecule": {"formula": "C₁₁H₂₅O₃P", "smiles": "OP(=O)(O)CCCCCCCCCCC", "R": "undecyl"}, "equation": "R–PO(OH)₂ → RPO₃H* + ½ H₂", "notation": "* marks what is on the face, and a negative energy is downhill from the clean face and the gas. A tilt is from the face's normal, and the thickness runs from the clean face's highest atom to each molecule's highest, both other than H, and is averaged over the cell's molecules. The change of work function is that of the vacuum level over the face, against that under the slab.", "layers": [{"molecules_per_nm²": 3.99, "area_per_molecule_Å²": 25.1, "molecules_in_the_cell": 1, "k_points": "7×10", "energy_of_the_equation_per_molecule_eV": {"rev-vdW-DF2": -2.73, "r²SCAN+rVV10": -2.87, "optB88-vdW": -3.25, "BEEF-vdW": -2.01}, "energy_per_area_in_rev-vdW-DF2_eV_per_nm²": -10.9, "change_of_work_function_eV": {"rev-vdW-DF2": -1.08, "r²SCAN+rVV10": -1.08, "optB88-vdW": -1.04, "BEEF-vdW": -0.97}, "work_function_of_the_clean_slab_eV": {"rev-vdW-DF2": 4.95, "r²SCAN+rVV10": 4.8, "optB88-vdW": 4.91, "BEEF-vdW": 4.9}, "tilt_of_each_tail_degrees": [48], "thickness_Å": 12.7, "gauche_bonds_within_the_cell's_tails": 0, "each_molecule's_bonds_to_the_face_Å": ["O–Al 1.89, O–Ru 2.22"], "packings_relaxed_with_the_potential": 240, "DFT's_other_packings_above_it_eV_per_molecule": [0.1, 0.16]}, {"molecules_per_nm²": 3.19, "area_per_molecule_Å²": 31.3, "molecules_in_the_cell": 2, "k_points": "5×6", "energy_of_the_equation_per_molecule_eV": {"rev-vdW-DF2": -2.78, "r²SCAN+rVV10": -2.89, "optB88-vdW": -3.27, "BEEF-vdW": -2.17}, "energy_per_area_in_rev-vdW-DF2_eV_per_nm²": -8.9, "change_of_work_function_eV": {"rev-vdW-DF2": -1.48, "r²SCAN+rVV10": -1.53, "optB88-vdW": -1.46, "BEEF-vdW": -1.39}, "work_function_of_the_clean_slab_eV": {"rev-vdW-DF2": 4.95, "r²SCAN+rVV10": 4.81, "optB88-vdW": 4.92, "BEEF-vdW": 4.91}, "tilt_of_each_tail_degrees": [57, 57], "thickness_Å": 11.1, "gauche_bonds_within_the_cell's_tails": 0, "each_molecule's_bonds_to_the_face_Å": ["O–Al 1.97, O–Ru 2.30, O–Ru 2.42", "O–Al 1.94, O–Al 1.94, O–Ru 2.56"], "packings_relaxed_with_the_potential": 236, "DFT's_other_packings_above_it_eV_per_molecule": [0.0, 0.01, 0.12, 0.13, 0.22]}], "between_the_densities": {"molecules_per_nm²_with_the_lowest_energy_per_molecule": {"rev-vdW-DF2": 3.19, "r²SCAN+rVV10": 3.19, "optB88-vdW": 3.19, "BEEF-vdW": 3.19}, "one_density_is_within_0.05_eV_of_the_lowest_in_every_method": true, "energy_of_each_added_molecule_eV": {"from 3.19 to 3.99 per nm²": {"rev-vdW-DF2": -2.5, "r²SCAN+rVV10": -2.8, "optB88-vdW": -3.2, "BEEF-vdW": -1.4}}, "note": "An added molecule's energy is a small difference between two layers, which magnifies their errors several times."}, "structure_of_one_layer": {"molecules_per_nm²": 3.99, "cell_Å": [[5.954, 0.0, 0.0], [0.0, 4.21, 0.0], [0.0, 0.0, 42.0]], "atoms_Å": ["Ru 2.98 2.10 1.00 held", "Al 4.47 0.00 1.00 held", "Ru 2.98 0.00 3.10 held", "Al 4.47 2.10 3.10 held", "Ru 3.00 2.11 5.23", "Al 4.44 0.00 5.21", "Ru 2.95 0.02 7.35", "Al 4.48 2.10 7.48", "Ru 0.00 2.10 1.00 held", "Al 1.49 0.00 1.00 held", "Ru 0.00 0.00 3.10 held", "Al 1.49 2.10 3.10 held", "Ru -0.02 2.10 5.22", "Al 1.50 0.00 5.18", "Ru 0.00 0.01 7.23", "Al 1.50 2.11 7.28", "O 4.82 2.41 9.31", "P 3.85 3.13 10.29", "O 2.89 2.08 10.97", "O 3.00 4.20 9.57", "C 4.82 3.91 11.58", "C 5.78 3.01 12.36", "C 6.69 3.83 13.27", "C 7.65 2.98 14.11", "C 8.59 3.82 14.98", "C 9.58 2.99 15.80", "C 10.50 3.82 16.69", "C 11.46 2.98 17.53", "C 12.41 3.80 18.41", "C 13.40 2.95 19.20", "C 14.36 3.75 20.08", "H 2.82 5.43 10.39", "H 4.12 4.44 12.25", "H 5.39 4.70 11.04", "H 5.19 2.29 12.96", "H 6.40 2.42 11.66", "H 7.28 4.53 12.64", "H 6.08 4.46 13.94", "H 8.25 2.34 13.44", "H 7.07 2.30 14.75", "H 9.15 4.52 14.34", "H 7.99 4.45 15.67", "H 10.19 2.36 15.12", "H 9.01 2.27 16.43", "H 9.89 4.46 17.35", "H 11.09 4.51 16.05", "H 12.06 2.33 16.86", "H 10.88 2.29 18.17", "H 12.96 4.52 17.78", "H 11.81 4.42 19.11", "H 12.84 2.23 19.82", "H 13.99 2.34 18.49", "H 13.81 4.33 20.84", "H 14.95 4.47 19.48", "H 15.07 3.09 20.60"]}, "run_times": ["rev-vdW-DF2 relaxation of a molecule in VASP, with the learned potential PET-MAD-S choosing the steps, 4 runs (40 atoms): 436 to 760 s each on 32 vCPUs (AMD EPYC).", "single points of a molecule in VASP, in rev-vdW-DF2, optB88-vdW, BEEF-vdW (40 atoms): 299 s on 32 vCPUs (Intel Xeon).", "single points of a molecule in VASP, in r²SCAN+rVV10 (40 atoms): 511 s on 32 vCPUs (AMD EPYC).", "rev-vdW-DF2 relaxation of a molecule in VASP, with the learned potential PET-MAD-S choosing the steps (2 atoms): 160 s on 8 vCPUs (AMD EPYC).", "single points of a molecule in VASP, in rev-vdW-DF2, optB88-vdW, BEEF-vdW (2 atoms): 206 s on 8 vCPUs (AMD EPYC).", "single points of a molecule in VASP, in r²SCAN+rVV10 (2 atoms): 183 s on 8 vCPUs (AMD EPYC).", "search over packings with the learned potential PET-MAD-S and D3, 6 runs (28 to 55 atoms): 119 to 373 s each on 16 vCPUs (AMD EPYC, Intel Xeon).", "rev-vdW-DF2 relaxation in VASP, with the learned potential PET-MAD-S choosing the steps, 9 runs (55 to 118 atoms): 1,397 to 6,626 s each on 32 vCPUs (AMD EPYC, Intel Xeon).", "rev-vdW-DF2 relaxation in VASP, with the learned potential PET-MAD-S choosing the steps, 6 runs (16 to 40 atoms): 523 to 2,120 s each on 16 vCPUs (AMD EPYC, Intel Xeon).", "single points in VASP, in rev-vdW-DF2, optB88-vdW, BEEF-vdW, 4 runs (55 to 118 atoms): 1,583 to 6,635 s each on 32 vCPUs (AMD EPYC, Intel Xeon).", "single points in VASP, in rev-vdW-DF2, optB88-vdW, BEEF-vdW, 4 runs (16 to 40 atoms): 1,184 to 2,850 s each on 16 vCPUs (AMD EPYC, Intel Xeon).", "single points in VASP, in r²SCAN+rVV10, 4 runs (16 to 118 atoms): 1,364 to 10,397 s each on 32 vCPUs (AMD EPYC, Intel Xeon).", "single points in VASP, in rev-vdW-DF2, with spin, 2 runs (55 to 118 atoms): 857 to 1,757 s each on 32 vCPUs (AMD EPYC).", "search over packings with the learned potential PET-MAD-S and D3, 6 runs (64 to 118 atoms): 296 to 690 s each on 32 vCPUs (AMD EPYC, Intel Xeon)."]}